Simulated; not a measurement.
{"material": "Cmcm Pd₃S(111) on F-43m CdS(100)", "family": "metals on semiconductors and insulators", "design": {"substrate": "CdS F-43m", "film": "Pd3S", "fit": 1}, "method": "One abrupt interface between two stoichiometric slabs in vacuum, at 0 K, with the film strained to the substrate. Each crystal was relaxed beforehand in r²SCAN+rVV10 in VASP. The learned potential PET-MAD ranked its faces and endings, and with D3 chose the arrangement, and but for a ferromagnet set the film's thinning and inner displacements and each slab's far face, which DFT holds as they are. r²SCAN+rVV10 in our DFT code (PAW, 480 eV, dipole correction) relaxed up to 6 Å on each side of the interface, and the same atoms of each slab alone, for up to three pairs of endings. The values are those of the pair with the highest work of separation less what its two cuts cost in the potential. Band edges are those of the unstrained bulk crystals in HSE06, plus any spin–orbit shift from r²SCAN in VASP, lined up by the atoms' potentials in each slab's middle, and followed to the interface along any field there.", "check_against_measurements": {"summary": "The barriers were compared with published measurements on 249 pairs, whatever face was measured and with a pair's two barriers related by its measured gap, and were 0.45 eV off for electrons and 0.53 for holes (root mean square), with the largest misses on wide gaps. Their differences between two substrates under one metal beat predicting none, though for electrons only narrowly without the gaps of over 5 eV, but those between two metals on one substrate didn't: they were 0.44 eV off against 0.38, though 70% of those measured at 0.2 eV or more had the right sign. The works were compared with those of 62 pairs, mostly from liquid drops on ceramics or glass and then raised by 28% (the median by which the solid metals' calculated surface energies exceed their liquids' measured surface tensions), and were 0.76 J/m² too high on average, most of all on nitrides, SiC and diamond, and their differences were worse than predicting none (1.04 against 0.54 J/m²). The dipole is unchecked. Where two metals' barriers were calculated to differ by 0.65 eV or more, the measured difference was typically a third of that, so a ranking of metals is the calculation's, and may not hold in real contacts. The 25 electron barriers that were calculated at 0.6 eV or less, with 1.5 eV or more for holes, were 0.5 eV too low on average. About a fifth of the library was added after this comparison: most of its magnets, ordered alloys and semimetals, every crystal of over 24 atoms, and those with Pr, Nd or a noble gas. Eleven electron barriers with those metals, seven of them Cr's, were then 0.77 eV off, or 0.43 without Cr on BN, which was 2.2 eV too low. Three more were stopped unfinished.", "properties": {"electron barrier": {"bar": "missed, with an error in a change of substrate of 0.63 eV, against a bar of 0.40 and 1.31 for predicting no change", "least_change_taken_as_resolved": "0.65 eV"}, "hole barrier": {"bar": "missed, with an error in a change of substrate of 0.80 eV, against a bar of 0.40 and 1.71 for predicting no change", "least_change_taken_as_resolved": "0.8 eV"}}, "failed": {"a barrier's change between two metals on one substrate": "an error of 0.44 eV, against a bar of 0.40 and 0.38 for predicting no change", "work of separation": "an error in a change of 1.04 J/m², against a bar of 0.45 and 0.54 for predicting no change"}}, "known_limit": "Against measurements of liquid metals on crystals with a gap, this method's works of separation did worse than predicting no change. They are those of ideal, clean faces, and can be many times the measured ones, above all on diamond, SiC and nitrides. Where a line on other endings gives only their values, their warnings weren't printed. Such an ending may have a field, charge in its bands, next to no gap or rearranged atoms, as about half of those in a test of junctions did. Our DFT code often warns that a k-mesh, which is shifted off Γ, lacks the crystal's symmetry. For 107 bulk crystals with that warning, the HSE06 gaps were within 0.1 eV of VASP's. Its effect on the slabs is untested.", "warnings": ["CdS's bare levels, and so the dipole, are those of its partly filled plane, and may be far from a real surface's.", "Nothing tests whether the two crystals would react, or whether this interface could be grown. Other faces, endings or oxygen contents can give very different values."], "caution": "Some of these results are doubtful; see the notes after them.", "substrate": {"formula": "CdS", "space_group": "F-43m", "lattice_lengths_A": [5.862, 5.862, 5.862], "face": "(100)", "cells_in_the_ending": 2, "outer_planes_before_relaxing": "Cd, S₂ at 1.5 Å, Cd₂ at 2.9 Å", "hse06_gap_eV": 2.11, "spin_orbit_coupling_included": true, "bare_ionisation_energy_eV": 6.22, "bare_electron_affinity_eV": 4.11}, "film": {"formula": "Pd3S", "space_group": "Cmcm", "lattice_lengths_A": [7.367, 5.358, 6.299], "face": "(111)", "cells_in_the_ending": 1, "outer_planes_before_relaxing": "Pd, Pd at 0.4 Å, Pd at 0.7 Å, Pd at 1.4 Å", "bare_work_function_eV": 4.67}, "fit": "3 cells of Pd₃S(111) on 6 of CdS(100), with [01-1] along [01-1], in 103.1 Å² and 192 atoms; the film is strained by +3.8% and −4.9% in the plane and +1.2% along its normal", "values": {"electron_barrier_eV": 0.48, "hole_barrier_eV": 1.63, "work_of_separation_J_per_m2": 1.65, "shortest_distance_across_A": 2.32, "interface_dipole_eV": 0.09}, "standard_errors": {}, "definitions": {"electron_barrier_eV": "The substrate's conduction edge less the Fermi level.", "hole_barrier_eV": "The Fermi level less the substrate's valence edge.", "work_of_separation_J_per_m2": "The energy to part the interface into two relaxed slabs, with the film still strained.", "shortest_distance_across_A": "The shortest distance between an atom of the substrate and one of the film.", "interface_dipole_eV": "How far joining raises the film's levels against the substrate's, from where a common vacuum level puts them."}, "search": ["the learned potential PET-MAD, with D3's dispersion, relaxed 32 placings of 4 pairs of endings, and has a work of separation of 1.69 J/m² for this one", "CdS(100) is made neutral by a partly filled outer plane, and ends, before relaxing and in 2 cells of its face, in Cd, S₂ at 1.5 Å, Cd₂ at 2.9 Å", "Pd₃S ends, before relaxing and in one cell of its face, in Pd, Pd at 0.4 Å, Pd at 0.7 Å, Pd at 1.4 Å"], "other_endings": ["in the same DFT with CdS ending in S, Cd₂ at 1.5 Å, S₂ at 2.9 Å, which ranks 0.11 J/m² behind: electron barrier 0.78 eV, hole barrier 1.33 eV, dipole −0.80 eV and work of separation 1.84 J/m²", "in the same DFT with Pd₃S ending in Pd, PdS at 0.6 Å, S at 1.0 Å, Pd at 1.5 Å, which ranks 0.75 J/m² behind: electron barrier 0.96 eV, hole barrier 1.15 eV, dipole −0.05 eV and work of separation 0.89 J/m²"], "bonding": "shortest distance across 2.32 Å (Pd–S, the film's atom first); contacts within 1.17 times their covalent radii and 0.7 Å of both atoms' shortest: Pd–S 8.7 per nm² at 2.32–2.63 Å, Pd–Cd 14.6 per nm² at 2.67–3.24 Å", "structure": {"cell_A": [[0.0, 8.29, 0.0], [-12.435, -4.145, 0.0], [0.0, 0.0, 50.4]], "symbols": "Cd S S Cd Cd S S Cd Cd S S Cd Cd S S Cd Cd S S Cd Cd S S Cd Cd S S Cd Cd S S Cd Cd S S Cd Cd S S Cd Cd S S Cd Cd S S Cd Cd S S Cd Cd S S Cd Cd S S Cd Cd S S Cd Cd S S Cd Cd S S Cd Cd S S Cd Cd S S Cd Cd S S Cd Cd S S Cd Cd S S Cd Cd S S Cd Pd S Pd S Pd Pd Pd Pd Pd S Pd S Pd Pd Pd Pd Pd S Pd S Pd Pd Pd Pd Pd S Pd S Pd Pd Pd Pd Pd S Pd S Pd Pd Pd Pd Pd S Pd S Pd Pd Pd Pd Pd S Pd S Pd Pd Pd Pd Pd S Pd S Pd Pd Pd Pd Pd S Pd S Pd Pd Pd Pd Pd S Pd S Pd Pd Pd Pd Pd S Pd S Pd Pd Pd Pd Pd S Pd S Pd Pd Pd Pd", "substrate_atoms": 96, "positions_from_the_learned_potential_A": [[-12.43, 4.14, 7.38], [-6.47, 4.14, 7.59], [-10.11, 4.14, 7.58], [-6.22, 2.07, 9.07], [-10.36, 2.07, 9.08], [-8.29, 2.06, 10.56], [-8.29, -2.06, 10.56], [-8.29, 0.0, 12.01], [-8.29, 4.15, 12.01], [-6.22, 4.15, 13.47], [-10.36, 4.15, 13.47], [-10.36, -2.07, 14.94], [-10.36, 2.07, 14.94], [-8.29, 2.07, 16.41], [-8.29, -2.07, 16.41], [0.0, 0.0, 17.87], [-8.29, 4.15, 17.87], [-6.22, 4.15, 19.34], [-10.36, 4.15, 19.34], [-6.22, 2.07, 20.8], [-10.36, 2.07, 20.8], [-8.29, 2.07, 22.27], [-8.29, -2.07, 22.27], [0.0, 0.0, 23.73], [-8.29, 4.15, 23.73], [-6.24, 4.28, 25.19], [-10.35, 3.91, 25.21], [-10.36, -2.21, 26.43], [-10.1, 1.94, 26.91], [-8.2, 1.79, 28.55], [-8.38, -2.31, 28.03], [-5.39, 4.58, 29.26], [-4.14, 4.14, 7.38], [-10.61, -0.0, 7.59], [-1.82, 4.14, 7.58], [-10.36, -2.08, 9.07], [-2.07, 2.07, 9.08], [-12.43, -2.08, 10.56], [-0.0, 6.23, 10.56], [-0.0, 0.0, 12.01], [-0.0, 4.15, 12.01], [-10.36, -0.0, 13.47], [-2.07, 4.15, 13.47], [-2.07, 6.22, 14.94], [-2.07, 2.07, 14.94], [-0.0, 2.07, 16.41], [-0.0, 6.22, 16.41], [-4.15, 4.15, 17.87], [0.0, 4.15, 17.87], [-10.36, 0.0, 19.34], [-2.07, 4.15, 19.34], [-10.36, -2.07, 20.8], [-2.07, 2.07, 20.8], [-0.0, 2.07, 22.27], [-0.0, 6.22, 22.27], [-4.15, 4.15, 23.73], [0.0, 4.15, 23.73], [-10.35, -0.03, 25.23], [-2.05, 4.11, 25.17], [-1.95, 6.19, 26.59], [-2.04, 2.04, 26.62], [-12.36, -2.47, 28.06], [-12.36, 1.91, 28.04], [-0.43, 3.93, 29.29], [-8.29, -0.01, 7.38], [-2.32, -0.0, 7.59], [-5.96, -0.0, 7.58], [-2.07, 6.21, 9.07], [-6.22, 6.22, 9.08], [-4.14, 6.21, 10.56], [-4.15, 2.08, 10.56], [-4.15, 4.15, 12.01], [-4.15, 0.0, 12.01], [-2.07, 0.0, 13.47], [-6.22, 0.0, 13.47], [-6.22, 2.07, 14.94], [-6.22, 6.22, 14.94], [-4.15, 6.22, 16.41], [-4.15, 2.07, 16.41], [-8.29, 0.0, 17.87], [-4.15, 0.0, 17.87], [-2.07, -0.0, 19.34], [-6.22, 0.0, 19.34], [-2.07, 6.22, 20.8], [-6.22, 6.22, 20.8], [-4.15, 6.22, 22.27], [-4.15, 2.07, 22.27], [-8.29, 0.0, 23.73], [-4.15, 0.0, 23.73], [-2.08, -0.01, 25.18], [-6.23, 0.24, 25.19], [-6.55, 2.28, 26.72], [-6.44, -1.84, 26.53], [-4.17, 6.4, 27.82], [-4.23, 2.62, 27.84], [-4.16, 0.39, 28.98], [-6.92, 5.53, 43.02], [-8.53, 3.74, 42.96], [-8.49, 1.43, 42.76], [-4.18, 0.53, 42.69], [-10.39, -1.51, 41.98], [-6.73, 3.21, 41.43], [-9.41, 4.14, 40.84], [-8.03, -1.74, 40.55], [-8.44, 1.66, 39.98], [-6.26, 2.15, 39.35], [-10.44, -1.5, 39.11], [-10.52, 4.52, 38.89], [-8.31, 4.93, 38.31], [-4.57, 1.53, 37.7], [-7.31, 2.43, 37.31], [-10.04, 3.33, 36.93], [-10.44, -1.42, 36.27], [-8.19, -1.1, 35.71], [-8.28, 4.92, 35.51], [-8.37, 2.65, 35.3], [-6.17, 3.1, 34.62], [-10.74, -2.99, 33.99], [-9.11, -0.78, 33.63], [-7.99, 1.7, 33.14], [-8.33, 4.76, 32.77], [-10.3, 4.04, 31.87], [-6.02, 3.34, 31.64], [-6.27, 1.11, 31.7], [-3.32, 0.38, 31.65], [-8.64, 3.23, 30.38], [-7.6, 5.73, 30.2], [-9.97, -1.28, 29.5], [-11.06, 4.15, 43.02], [-0.24, 6.5, 42.96], [-0.2, 4.19, 42.76], [-8.32, -0.86, 42.69], [-2.1, 1.25, 41.98], [-10.88, 1.83, 41.43], [-1.12, 6.9, 40.84], [-12.18, -3.12, 40.55], [-0.15, 4.42, 39.98], [-10.41, 0.77, 39.35], [-2.15, 1.26, 39.11], [-2.23, 7.28, 38.89], [-0.02, 7.69, 38.31], [-8.71, 0.15, 37.7], [-11.45, 1.05, 37.31], [-1.75, 6.09, 36.93], [-2.15, 1.35, 36.27], [-12.33, -2.48, 35.71], [-12.43, 3.54, 35.51], [-0.08, 5.42, 35.3], [-10.28, 1.67, 34.72], [-2.38, -0.48, 34.11], [-1.12, 1.98, 33.83], [-11.9, -0.02, 33.47], [-0.03, 7.85, 32.67], [-1.97, 6.76, 31.99], [-10.52, 1.78, 31.84], [-10.23, -0.46, 31.65], [-8.17, 0.35, 30.63], [-0.42, 6.66, 30.24], [-11.11, 4.57, 29.83], [-1.45, 0.95, 29.74], [-2.77, 6.91, 43.02], [-4.39, 5.12, 42.96], [-4.34, 2.81, 42.76], [-0.03, 1.91, 42.69], [-6.24, -0.13, 41.98], [-2.59, 4.59, 41.43], [-5.27, 5.52, 40.84], [-3.89, -0.36, 40.55], [-4.3, 3.04, 39.98], [-2.12, 3.53, 39.35], [-6.29, -0.12, 39.11], [-6.37, 5.9, 38.89], [-4.17, 6.31, 38.31], [-0.42, 2.91, 37.7], [-3.16, 3.81, 37.31], [-5.9, 4.71, 36.93], [-6.3, -0.03, 36.27], [-4.04, 0.28, 35.71], [-4.14, 6.3, 35.51], [-4.23, 4.04, 35.3], [-2.04, 4.51, 34.64], [-6.49, -1.74, 34.1], [-5.18, 0.65, 33.71], [-3.77, 2.99, 33.15], [-4.03, 5.88, 32.73], [-6.27, 5.52, 32.1], [-1.6, 4.51, 31.78], [-2.03, 2.26, 31.76], [-12.13, -1.77, 31.43], [-3.36, 2.95, 30.06], [-3.17, 6.22, 30.03], [-5.56, -0.89, 30.94]], "relaxed_positions_A": [[-12.43, 4.14, 7.38], [-6.47, 4.14, 7.59], [-10.11, 4.14, 7.58], [-6.22, 2.07, 9.07], [-10.36, 2.07, 9.08], [-8.29, 2.06, 10.56], [-8.29, -2.06, 10.56], [-8.29, 0.0, 12.01], [-8.29, 4.15, 12.01], [-6.22, 4.15, 13.47], [-10.36, 4.15, 13.47], [-10.36, -2.07, 14.94], [-10.36, 2.07, 14.94], [-8.29, 2.07, 16.41], [-8.29, -2.07, 16.41], [0.0, 0.0, 17.87], [-8.29, 4.15, 17.87], [-6.22, 4.15, 19.34], [-10.36, 4.15, 19.34], [-6.22, 2.07, 20.8], [-10.36, 2.07, 20.8], [-8.29, 2.07, 22.27], [-8.29, -2.07, 22.27], [0.0, 0.0, 23.73], [-8.29, 4.15, 23.73], [-6.25, 4.31, 25.19], [-10.35, 3.87, 25.19], [-10.33, -2.25, 26.44], [-10.09, 1.91, 26.91], [-8.2, 1.79, 28.55], [-8.37, -2.26, 28.06], [-5.3, 4.62, 29.36], [-4.14, 4.14, 7.38], [-10.61, -0.0, 7.59], [-1.82, 4.14, 7.58], [-10.36, -2.08, 9.07], [-2.07, 2.07, 9.08], [-12.43, -2.08, 10.56], [-0.0, 6.23, 10.56], [0.0, 0.0, 12.01], [0.0, 4.15, 12.01], [-10.36, 0.0, 13.47], [-2.07, 4.15, 13.47], [-2.07, 6.22, 14.94], [-2.07, 2.07, 14.94], [0.0, 2.07, 16.41], [0.0, 6.22, 16.41], [-4.15, 4.15, 17.87], [0.0, 4.15, 17.87], [-10.36, 0.0, 19.34], [-2.07, 4.15, 19.34], [-10.36, -2.07, 20.8], [-2.07, 2.07, 20.8], [0.0, 2.07, 22.27], [0.0, 6.22, 22.27], [-4.15, 4.15, 23.73], [0.0, 4.15, 23.73], [-10.35, -0.06, 25.22], [-2.05, 4.1, 25.18], [-1.95, 6.19, 26.6], [-2.03, 2.02, 26.66], [-12.32, -2.53, 28.07], [-12.35, 1.86, 28.05], [-0.43, 3.89, 29.3], [-8.29, -0.01, 7.38], [-2.32, -0.0, 7.59], [-5.96, -0.0, 7.58], [-2.07, 6.21, 9.07], [-6.22, 6.22, 9.08], [-4.14, 6.21, 10.56], [-4.15, 2.08, 10.56], [-4.15, 4.15, 12.01], [-4.15, 0.0, 12.01], [-2.07, 0.0, 13.47], [-6.22, 0.0, 13.47], [-6.22, 2.07, 14.94], [-6.22, 6.22, 14.94], [-4.15, 6.22, 16.41], [-4.15, 2.07, 16.41], [-8.29, 0.0, 17.87], [-4.15, 0.0, 17.87], [-2.07, 0.0, 19.34], [-6.22, 0.0, 19.34], [-2.07, 6.22, 20.8], [-6.22, 6.22, 20.8], [-4.15, 6.22, 22.27], [-4.15, 2.07, 22.27], [-8.29, 0.0, 23.73], [-4.15, 0.0, 23.73], [-2.07, -0.01, 25.17], [-6.23, 0.27, 25.17], [-6.6, 2.31, 26.71], [-6.44, -1.8, 26.54], [-4.17, 6.44, 27.83], [-4.26, 2.63, 27.8], [-4.21, 0.44, 29.02], [-6.95, 5.59, 43.04], [-8.56, 3.8, 42.98], [-8.52, 1.48, 42.78], [-4.21, 0.58, 42.71], [-10.42, -1.46, 42.0], [-6.76, 3.27, 41.45], [-9.44, 4.2, 40.86], [-8.06, -1.68, 40.56], [-8.47, 1.72, 40.0], [-6.29, 2.21, 39.37], [-10.47, -1.44, 39.13], [-10.55, 4.58, 38.91], [-8.34, 4.99, 38.33], [-4.6, 1.59, 37.72], [-7.34, 2.49, 37.33], [-10.07, 3.39, 36.95], [-10.47, -1.36, 36.29], [-8.22, -1.04, 35.73], [-8.31, 4.98, 35.53], [-8.4, 2.71, 35.32], [-6.21, 3.15, 34.65], [-10.75, -2.98, 34.04], [-9.17, -0.76, 33.65], [-7.99, 1.67, 33.18], [-8.35, 4.85, 32.79], [-10.29, 4.04, 31.88], [-6.02, 3.35, 31.7], [-6.32, 1.12, 31.7], [-3.32, 0.39, 31.69], [-8.62, 3.24, 30.39], [-7.57, 5.72, 30.22], [-10.05, -1.33, 29.51], [-11.09, 4.2, 43.04], [-0.27, 6.56, 42.98], [-0.23, 4.25, 42.78], [-8.35, -0.8, 42.71], [-2.13, 1.31, 42.0], [-10.9, 1.88, 41.45], [-1.15, 6.96, 40.86], [-12.21, -3.07, 40.56], [-0.18, 4.48, 40.0], [-10.44, 0.83, 39.37], [-2.18, 1.32, 39.13], [-2.26, 7.34, 38.91], [-0.05, 7.75, 38.33], [-8.74, 0.21, 37.72], [-11.48, 1.11, 37.33], [-1.78, 6.15, 36.95], [-2.18, 1.41, 36.29], [-12.36, -2.43, 35.73], [-12.46, 3.6, 35.53], [-0.11, 5.48, 35.32], [-10.33, 1.75, 34.71], [-2.4, -0.44, 34.14], [-1.09, 1.97, 33.81], [-11.92, -0.02, 33.44], [-0.01, 7.86, 32.7], [-1.92, 6.75, 32.02], [-10.49, 1.77, 31.85], [-10.28, -0.47, 31.67], [-8.22, 0.24, 30.68], [-0.37, 6.58, 30.28], [-11.12, 4.49, 29.8], [-1.48, 0.83, 29.68], [-2.8, 6.97, 43.04], [-4.42, 5.18, 42.98], [-4.37, 2.87, 42.78], [-0.06, 1.97, 42.71], [-6.27, -0.07, 42.0], [-2.61, 4.65, 41.45], [-5.3, 5.58, 40.86], [-3.92, -0.3, 40.56], [-4.33, 3.1, 40.0], [-2.15, 3.59, 39.37], [-6.32, -0.06, 39.13], [-6.4, 5.96, 38.91], [-4.2, 6.37, 38.33], [-0.45, 2.97, 37.72], [-3.19, 3.87, 37.33], [-5.93, 4.77, 36.95], [-6.33, 0.02, 36.29], [-4.07, 0.34, 35.73], [-4.17, 6.36, 35.53], [-4.26, 4.09, 35.32], [-2.06, 4.49, 34.68], [-6.52, -1.65, 34.1], [-5.22, 0.71, 33.71], [-3.76, 2.95, 33.19], [-4.01, 5.86, 32.76], [-6.26, 5.53, 32.14], [-1.65, 4.5, 31.79], [-2.06, 2.26, 31.76], [-12.15, -1.83, 31.39], [-3.25, 2.95, 29.93], [-3.13, 6.34, 30.02], [-5.56, -0.87, 30.96]], "largest_force_eV_per_A": 0.037}, "notes_on_the_results": {"warnings": ["The interface has rearranged, moving an atom of Cd in CdS by 3.0 Å and an atom of Pd in Pd₃S by 2.1 Å. The work includes that, and another search could end elsewhere."]}, "run_times": ["structure search with the learned potential PET-MAD and D3 (192 atoms): 442 s on 16 vCPUs (AMD EPYC).", "r²SCAN+rVV10 potentials and edges of a bulk crystal in our DFT code (2 atoms): 13 s on 16 vCPUs (Intel Xeon).", "HSE06 band edges of a bulk crystal in our DFT code (2 atoms): 7 s on 16 vCPUs (Intel Xeon).", "r²SCAN+rVV10 relaxation of a slab in our DFT code, 7 runs (96 to 192 atoms): 126 to 1,385 s each on 16 vCPUs (AMD EPYC, Intel Xeon).", "r²SCAN+rVV10 single point of a slab in our DFT code, 3 runs (192 atoms): 383 to 508 s each on 60 vCPUs (AMD EPYC).", "r²SCAN+rVV10 single point of a slab in our DFT code, 4 runs (96 atoms): 143 to 231 s each on 16 vCPUs (AMD EPYC, Intel Xeon)."]}